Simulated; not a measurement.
{"material": "Cmcm SnSe(010) on Ia-3 Dy₂O₃(110)", "family": "junctions of semiconductors and insulators", "design": {"substrate": "Dy2O3", "film": "SnSe Cmcm", "fit": 1}, "method": "One abrupt interface between two stoichiometric slabs in vacuum, at 0 K, with the film strained to the substrate. Indices are on the axes of each space group's standard setting. Each crystal was relaxed beforehand in r²SCAN+rVV10 in VASP. The learned potential PET-MAD ranked its faces and endings, and with D3 chose the arrangement, and but for magnetic metals and some other magnets set the film's thinning and inner displacements and each slab's far face, which DFT holds as they are. r²SCAN+rVV10 in our DFT code (PAW, 480 eV, dipole correction) relaxed up to 6 Å on each side of the interface, and the same atoms of each slab alone, for up to three pairs of endings. The values are those of the pair with the highest work of separation less the cost of its two cuts, which is the potential's less what the bare slabs gain in DFT. Band edges are those of the unstrained bulk crystals in HSE06, plus any spin–orbit shift from r²SCAN in VASP, lined up by the atoms' potentials in each slab's middle, and followed to the interface along any field there.", "check_against_measurements": {"summary": "The valence offsets were compared with published measurements on 103 pairs, whatever face was measured, and the conduction offsets on 40, many of them derived from measured gaps. They were 0.91 and 0.93 eV off (root mean square). Half of the valence offsets were within 0.38 eV, but 19 missed by over 1 eV, and the worst by 3.9 eV. Sorted afterwards, those with a face that is said to be made neutral by a partly filled plane, or with a warning of a field, did no better than predicting no change, and those with a gap of over 6 eV were about 1.2 eV off. The work and the dipole are unchecked. About a fifth of the library was added after this comparison: most of its magnets, ordered alloys and semimetals, every crystal of over 24 atoms, and those with Pr, Nd or a noble gas.", "properties": {"valence offset": {"bar": "missed, with a mean error in a change of 0.92 eV, against a bar of 0.35 and 1.76 for predicting no change", "least_change_taken_as_resolved": "0.95 eV"}, "conduction offset": {"bar": "missed, with a mean error in a change of 0.70 eV, against a bar of 0.35 and 1.42 for predicting no change", "least_change_taken_as_resolved": "0.95 eV"}}}, "known_limit": "Where our DFT code holds a lanthanide's 4f shell in the core, it uses pslibrary's PAW files with an added f projector. That projector was set by agreement with VASP, so a repeat in VASP isn't wholly independent. Our DFT code often warns that a k-mesh, which is shifted off Γ, lacks the crystal's symmetry. For 107 bulk crystals with that warning, the HSE06 gaps were within 0.1 eV of VASP's. Its effect on the slabs is untested.", "warnings": ["The 4f electrons of Dy are held in the core, as for a trivalent atom, by pslibrary's PAW files with an added f projector that was set by agreement with VASP.", "Only those faces of Dy₂O₃ that have small cells were tried, so it may have one of lower energy.", "Nothing tests how far the two crystals would react in time, or whether this interface could be grown. Other faces, endings or oxygen contents can give very different values."], "caution": "Some of these results are doubtful; see the notes after them.", "substrate": {"formula": "Dy2O3", "space_group": "Ia-3", "lattice_lengths_A": [10.57, 10.57, 10.57], "face": "(110)", "cells_in_the_ending": 1, "outer_planes_before_relaxing": "DyO₃, Dy₃O₂ at 0.4 Å, O at 0.6 Å, Dy₃O₃ at 2.1 Å", "on_the_relaxed_bare_face": "each element's outermost atom lies at a depth of 0.0 Å for O and 0.2 Å for Dy", "hse06_gap_eV": 5.49, "r2scan_rvv10_gap_without_spin_orbit_coupling_eV": 4.43, "spin_orbit_coupling_included": true, "bare_ionisation_energy_eV": 6.06, "bare_electron_affinity_eV": 0.57}, "film": {"formula": "SnSe", "space_group": "Cmcm", "lattice_lengths_A": [4.255, 11.738, 4.228], "face": "(010)", "cells_in_the_ending": 1, "outer_planes_before_relaxing": "SnSe, SnSe at 2.8 Å", "on_the_relaxed_bare_face": "each element's outermost atom lies at a depth of 0.0 Å for Sn and 0.4 Å for Se", "note": "The lattice lengths are the unstrained crystal's, and the bare levels the strained film's.", "hse06_gap_eV": 0.49, "r2scan_rvv10_gap_without_spin_orbit_coupling_eV": 0.32, "spin_orbit_coupling_included": true, "bare_ionisation_energy_eV": 4.39, "bare_electron_affinity_eV": 3.9}, "fit": "9 cells of SnSe(010) on 2 of Dy₂O₃(110), with [201] along [1-1-1], in 158.0 Å² and 344 atoms; the film is strained by +1.8% and −4.1% in the plane and +0.7% along its normal", "values": {"valence_offset_eV": 3.13, "conduction_offset_eV": -1.87, "work_of_separation_J_per_m2": 0.75, "shortest_distance_across_A": 2.1, "interface_dipole_eV": 1.47, "alignment": "straddling (type I), with the lower conduction edge in SnSe and the higher valence edge in SnSe"}, "standard_errors": {}, "definitions": {"valence_offset_eV": "The film's valence edge less the substrate's.", "conduction_offset_eV": "The film's conduction edge less the substrate's.", "work_of_separation_J_per_m2": "The energy to part the interface into two relaxed slabs, with the film still strained.", "shortest_distance_across_A": "The shortest distance between an atom of the substrate and one of the film.", "interface_dipole_eV": "How far joining raises the film's levels against the substrate's, from where a common vacuum level puts them."}, "search": ["the learned potential PET-MAD, with D3's dispersion, relaxed 32 placings of 2 pairs of endings, and has a work of separation of 0.82 J/m² for this one", "Dy₂O₃ ends, before relaxing and in one cell of its face, in DyO₃, Dy₃O₂ at 0.4 Å, O at 0.6 Å, Dy₃O₃ at 2.1 Å", "SnSe ends, before relaxing and in one cell of its face, in SnSe, SnSe at 2.8 Å", "the potential has no spin, and was given Y in place of Dy"], "other_endings": ["in the same DFT with Dy₂O₃ ending in Dy₃O₃, DyO₃ at 0.4 Å, DyO₃ at 1.9 Å, Dy₃O₂ at 2.2 Å, which ranks 0.04 J/m² behind: valence offset +2.95 eV, conduction offset −2.05 eV, dipole +1.48 eV and work of separation 0.71 J/m², with a bare ionisation energy of 5.86 eV for Dy₂O₃ and Sn–O nearest across (its joined cell's furthest atom, of Sn, moved 1.41 Å; less sure, for a rearranged joined cell and the start of a reaction or of mixing)"], "bonding": "shortest distance across 2.10 Å (Sn–O, the film's atom first); contacts within 1.17 times their covalent radii and 0.7 Å of both atoms' shortest: Sn–O 3.2 per nm² at 2.10–2.35 Å, Se–Dy 3.8 per nm² at 2.92–3.13 Å, Sn–Dy 1.9 per nm² at 3.18–3.38 Å", "structure": {"cell_A": [[9.154, 0.0, 0.0], [3.051, 17.26, 0.0], [0.0, 0.0, 53.76]], "symbols": "Dy O O O Dy Dy O O O Dy O Dy O O Dy Dy O O Dy O Dy O O O Dy Dy O O O Dy O Dy O O Dy Dy O O Dy O Dy O O O Dy Dy O O O Dy O Dy O O Dy Dy O O Dy O Dy O O O Dy Dy O O O Dy O Dy O O Dy Dy O O Dy O Dy O O O Dy Dy O O O Dy O Dy O O Dy Dy O O Dy O Dy O O O Dy Dy O O O Dy O Dy O O Dy Dy O O Dy O Dy O O O Dy Dy O O O Dy O Dy O O Dy Dy O O Dy O Dy O O O Dy Dy O O O Dy O Dy O O Dy Dy O O Dy O Dy O O O Dy Dy O O O Dy O Dy O O Dy Dy O O Dy O Dy O O O Dy Dy O O O Dy O Dy O O Dy Dy O O Dy O Sn Se Se Sn Sn Se Se Sn Sn Se Se Sn Sn Se Se Sn Sn Se Se Sn Sn Se Se Sn Sn Se Se Sn Sn Se Se Sn Sn Se Se Sn Sn Se Se Sn Sn Se Se Sn Sn Se Se Sn Sn Se Se Sn Sn Se Se Sn Sn Se Se Sn Sn Se Se Sn Sn Se Se Sn Sn Se Se Sn Sn Se Se Sn Sn Se Se Sn Sn Se Se Sn Sn Se Se Sn Sn Se Se Sn Sn Se Se Sn Sn Se Se Sn Sn Se Se Sn Sn Se Se Sn Sn Se Se Sn Sn Se Se Sn Sn Se Se Sn Sn Se Se Sn Sn Se Se Sn Sn Se Se Sn Sn Se Se Sn Sn Se Se Sn Sn Se Se Sn", "substrate_atoms": 200, "positions_from_the_learned_potential_A": [[1.73, 5.12, 6.69], [5.41, 7.99, 6.65], [5.15, 0.82, 6.64], [3.92, 5.13, 6.73], [4.37, 2.92, 6.89], [7.4, 7.25, 6.9], [6.48, 3.27, 7.04], [2.04, 3.06, 6.98], [8.72, 5.51, 6.85], [7.3, 1.18, 7.07], [8.4, 8.54, 8.27], [4.39, 6.59, 8.27], [2.03, 6.39, 8.4], [8.66, 2.27, 8.56], [7.66, 4.28, 8.52], [7.6, 17.24, 8.59], [6.59, 6.32, 8.68], [4.01, 2.17, 8.91], [1.68, 2.01, 8.88], [6.78, 0.09, 8.92], [7.82, 7.39, 10.29], [6.59, 3.24, 10.34], [4.06, 5.6, 10.32], [8.68, 5.25, 10.42], [1.72, 5.67, 10.52], [7.81, 1.36, 10.5], [2.05, 3.47, 10.59], [9.99, 7.83, 10.66], [0.85, 0.79, 10.68], [4.39, 3.39, 10.74], [3.9, 8.62, 12.05], [7.43, 4.45, 12.13], [6.83, 6.71, 12.14], [3.78, 1.84, 12.28], [4.58, 6.47, 12.37], [1.53, 2.16, 12.37], [8.43, 2.48, 12.46], [2.32, 6.24, 12.6], [1.72, 8.49, 12.61], [5.25, 4.32, 12.69], [7.82, 0.94, 14.0], [2.2, 3.51, 14.08], [8.3, 5.11, 14.09], [1.0, 0.86, 14.16], [7.43, 7.27, 14.24], [4.38, 2.96, 14.24], [9.63, 7.7, 14.32], [5.11, 7.37, 14.4], [5.63, 1.09, 14.41], [1.33, 5.53, 14.48], [5.38, 4.23, 15.79], [1.33, 2.3, 15.87], [8.16, 2.11, 15.88], [2.58, 6.61, 16.02], [4.58, 0.0, 16.11], [7.63, 4.32, 16.11], [3.53, 2.02, 16.2], [7.1, 6.52, 16.34], [4.77, 6.33, 16.35], [9.88, 4.4, 16.43], [4.77, 3.1, 17.74], [9.63, 7.54, 17.81], [1.0, 1.26, 17.82], [5.63, 0.93, 17.9], [7.82, 1.36, 17.98], [1.72, 5.67, 17.98], [5.11, 7.77, 18.05], [6.95, 3.52, 18.13], [3.9, 5.12, 18.14], [7.43, 7.69, 18.22], [0.88, 4.3, 19.55], [4.38, 0.12, 19.6], [3.79, 2.4, 19.63], [6.83, 6.15, 19.78], [1.55, 2.14, 19.85], [4.58, 6.49, 19.84], [2.34, 6.81, 19.93], [8.45, 1.93, 20.09], [7.86, 4.2, 20.06], [5.24, 17.25, 20.18], [1.77, 5.29, 21.5], [5.2, 7.82, 21.61], [5.31, 0.83, 21.55], [4.07, 5.18, 21.63], [4.45, 3.01, 21.68], [7.41, 7.26, 21.77], [6.66, 3.38, 21.85], [2.11, 3.05, 21.94], [8.72, 5.38, 21.91], [7.47, 1.24, 21.94], [8.41, 8.63, 23.15], [4.38, 6.66, 23.36], [2.1, 6.53, 23.25], [8.76, 2.28, 23.57], [7.71, 4.39, 23.53], [7.65, 17.22, 23.45], [6.49, 6.12, 23.51], [4.2, 2.26, 23.82], [1.9, 2.02, 23.82], [6.89, 0.12, 23.89], [7.83, 13.75, 6.69], [11.52, 16.62, 6.65], [2.09, 9.45, 6.64], [10.02, 13.76, 6.73], [10.47, 11.55, 6.89], [4.35, 15.88, 6.9], [3.43, 11.9, 7.04], [8.14, 11.7, 6.98], [5.67, 14.14, 6.85], [4.25, 9.81, 7.07], [5.34, 17.17, 8.27], [10.49, 15.22, 8.27], [8.14, 15.02, 8.4], [5.61, 10.9, 8.56], [4.61, 12.91, 8.52], [10.65, 8.61, 8.59], [3.54, 14.95, 8.68], [10.12, 10.8, 8.91], [7.79, 10.64, 8.88], [3.73, 8.72, 8.92], [4.77, 16.02, 10.29], [3.54, 11.87, 10.34], [10.17, 14.23, 10.32], [5.63, 13.88, 10.42], [7.83, 14.3, 10.52], [4.76, 9.99, 10.5], [8.15, 12.1, 10.59], [6.94, 16.46, 10.66], [6.95, 9.42, 10.68], [10.49, 12.02, 10.74], [10.01, 17.25, 12.05], [4.38, 13.08, 12.13], [3.78, 15.34, 12.14], [9.88, 10.47, 12.28], [10.68, 15.1, 12.37], [7.63, 10.79, 12.37], [5.38, 11.11, 12.46], [8.43, 14.87, 12.6], [7.82, 17.12, 12.61], [11.35, 12.95, 12.69], [4.77, 9.57, 14.0], [8.3, 12.14, 14.08], [5.25, 13.74, 14.09], [7.1, 9.49, 14.16], [4.38, 15.9, 14.24], [10.48, 11.59, 14.24], [6.58, 16.33, 14.32], [11.21, 16.0, 14.4], [2.58, 9.72, 14.41], [7.43, 14.16, 14.48], [2.32, 12.86, 15.79], [7.43, 10.93, 15.87], [5.11, 10.74, 15.88], [8.68, 15.24, 16.02], [10.68, 8.63, 16.11], [4.58, 12.95, 16.11], [9.63, 10.65, 16.2], [4.05, 15.15, 16.34], [10.88, 14.96, 16.35], [6.83, 13.03, 16.43], [10.88, 11.73, 17.74], [6.58, 16.17, 17.81], [7.1, 9.89, 17.82], [2.58, 9.56, 17.9], [4.77, 9.99, 17.98], [7.82, 14.3, 17.98], [11.21, 16.4, 18.05], [3.9, 12.15, 18.13], [10.01, 13.75, 18.14], [4.38, 16.32, 18.22], [6.92, 12.95, 19.53], [10.47, 8.78, 19.62], [9.88, 11.03, 19.64], [3.78, 14.8, 19.8], [7.62, 10.78, 19.83], [10.68, 15.09, 19.83], [8.43, 15.43, 19.92], [5.35, 10.55, 20.1], [4.75, 12.8, 20.08], [8.28, 8.63, 20.16], [7.8, 13.9, 21.48], [11.32, 16.44, 21.58], [2.13, 9.45, 21.64], [10.12, 13.78, 21.6], [10.44, 11.59, 21.77], [4.38, 15.9, 21.82], [3.49, 12.01, 21.84], [8.14, 11.68, 21.86], [5.6, 14.0, 21.93], [4.36, 9.86, 22.01], [2.4, 0.08, 23.17], [10.44, 15.23, 23.26], [8.2, 15.19, 23.19], [5.62, 10.99, 23.4], [4.55, 12.93, 23.52], [10.61, 8.58, 23.56], [3.38, 14.76, 23.57], [10.0, 10.9, 23.93], [7.72, 10.56, 23.67], [3.73, 8.74, 23.93], [8.73, 0.06, 47.12], [2.3, 1.02, 46.83], [8.74, 0.06, 44.41], [2.27, 1.0, 44.12], [4.52, 16.36, 41.18], [0.46, 1.97, 40.89], [4.52, 16.36, 38.46], [0.45, 1.97, 38.17], [8.76, 0.05, 35.27], [2.32, 1.01, 34.98], [8.76, 0.05, 32.55], [2.32, 1.01, 32.25], [4.99, 16.01, 29.36], [4.42, 0.06, 29.17], [5.01, 16.07, 26.64], [8.43, 0.76, 25.15], [1.27, 3.9, 47.12], [4.0, 4.85, 46.83], [1.28, 3.9, 44.41], [3.96, 4.84, 44.12], [3.16, 2.93, 41.18], [2.15, 5.81, 40.89], [3.17, 2.93, 38.46], [2.15, 5.81, 38.17], [1.3, 3.89, 35.27], [4.01, 4.85, 34.98], [1.3, 3.89, 32.55], [4.01, 4.85, 32.25], [3.46, 2.74, 29.43], [5.86, 3.97, 28.96], [2.88, 2.84, 26.61], [2.09, 5.63, 26.33], [5.0, 1.98, 47.12], [7.73, 2.94, 46.83], [5.01, 1.98, 44.41], [7.69, 2.92, 44.12], [6.89, 1.01, 41.18], [5.88, 3.89, 40.89], [6.9, 1.01, 38.46], [5.88, 3.89, 38.17], [5.03, 1.97, 35.27], [7.74, 2.93, 34.98], [5.03, 1.97, 32.55], [7.74, 2.93, 32.25], [7.47, 0.77, 29.65], [0.6, 1.83, 28.86], [6.7, 1.58, 26.9], [5.12, 3.35, 25.41], [2.96, 7.73, 47.12], [5.69, 8.69, 46.83], [2.98, 7.73, 44.41], [5.66, 8.67, 44.12], [4.86, 6.77, 41.18], [3.85, 9.64, 40.89], [4.86, 6.77, 38.46], [3.84, 9.64, 38.17], [2.99, 7.73, 35.27], [5.71, 8.68, 34.98], [3.0, 7.73, 32.55], [5.71, 8.68, 32.25], [5.09, 6.52, 29.25], [7.79, 7.59, 28.95], [4.98, 6.78, 26.44], [4.19, 9.41, 25.94], [6.69, 5.81, 47.12], [9.42, 6.77, 46.83], [6.7, 5.81, 44.41], [9.39, 6.76, 44.12], [8.59, 4.85, 41.18], [7.57, 7.73, 40.89], [8.59, 4.85, 38.46], [7.57, 7.72, 38.17], [6.72, 5.81, 35.27], [9.44, 6.77, 34.98], [6.73, 5.81, 32.55], [9.44, 6.77, 32.25], [8.73, 4.37, 29.14], [2.22, 5.74, 29.03], [8.61, 4.77, 26.34], [7.66, 7.43, 26.2], [4.66, 11.57, 47.12], [7.39, 12.52, 46.83], [4.67, 11.57, 44.41], [7.35, 12.51, 44.12], [6.55, 10.6, 41.18], [5.54, 13.48, 40.89], [6.56, 10.6, 38.46], [5.54, 13.48, 38.17], [4.69, 11.56, 35.27], [7.4, 12.52, 34.98], [4.69, 11.56, 32.55], [7.4, 12.52, 32.25], [7.02, 10.24, 29.22], [9.65, 11.49, 29.18], [6.98, 10.56, 26.49], [6.19, 13.44, 26.33], [8.39, 9.65, 47.12], [1.96, 10.61, 46.83], [8.4, 9.65, 44.41], [1.93, 10.59, 44.12], [10.28, 8.68, 41.18], [9.27, 11.56, 40.89], [10.29, 8.68, 38.46], [9.27, 11.56, 38.17], [8.42, 9.64, 35.27], [1.98, 10.6, 34.98], [8.42, 9.64, 32.55], [1.98, 10.6, 32.25], [1.51, 8.44, 29.32], [4.11, 9.61, 29.12], [10.58, 8.67, 26.52], [9.85, 11.39, 26.15], [6.35, 15.4, 47.12], [9.08, 16.36, 46.83], [6.37, 15.4, 44.41], [9.05, 16.34, 44.12], [8.25, 14.44, 41.18], [4.18, 0.05, 40.89], [8.25, 14.44, 38.46], [4.18, 0.05, 38.17], [6.38, 15.4, 35.27], [9.1, 16.36, 34.98], [6.39, 15.4, 32.55], [9.1, 16.35, 32.25], [8.78, 14.06, 29.42], [11.26, 15.42, 29.03], [8.71, 14.42, 26.65], [7.72, 17.0, 26.6], [10.08, 13.48, 47.12], [3.66, 14.44, 46.83], [10.09, 13.48, 44.41], [3.62, 14.43, 44.12], [2.82, 12.52, 41.18], [10.96, 15.4, 40.89], [2.83, 12.52, 38.46], [10.96, 15.4, 38.17], [10.11, 13.48, 35.27], [3.68, 14.44, 34.98], [10.12, 13.48, 32.55], [3.67, 14.44, 32.25], [3.31, 12.13, 29.3], [5.95, 13.34, 28.96], [3.28, 12.51, 26.37], [11.71, 15.11, 26.36]], "relaxed_positions_A": [[1.73, 5.12, 6.69], [5.41, 7.99, 6.65], [5.15, 0.82, 6.64], [3.92, 5.13, 6.73], [4.37, 2.92, 6.89], [7.4, 7.25, 6.9], [6.48, 3.27, 7.04], [2.04, 3.06, 6.98], [8.72, 5.51, 6.85], [7.3, 1.18, 7.07], [8.4, 8.54, 8.27], [4.39, 6.59, 8.27], [2.03, 6.39, 8.4], [8.66, 2.27, 8.56], [7.66, 4.28, 8.52], [7.6, 17.24, 8.59], [6.59, 6.32, 8.68], [4.01, 2.17, 8.91], [1.68, 2.01, 8.88], [6.78, 0.09, 8.92], [7.82, 7.39, 10.29], [6.59, 3.24, 10.34], [4.06, 5.6, 10.32], [8.68, 5.25, 10.42], [1.72, 5.67, 10.52], [7.81, 1.36, 10.5], [2.05, 3.47, 10.59], [9.99, 7.83, 10.66], [0.85, 0.79, 10.68], [4.39, 3.39, 10.74], [3.9, 8.62, 12.05], [7.43, 4.45, 12.13], [6.83, 6.71, 12.14], [3.78, 1.84, 12.28], [4.58, 6.47, 12.37], [1.53, 2.16, 12.37], [8.43, 2.48, 12.46], [2.32, 6.24, 12.6], [1.72, 8.49, 12.61], [5.25, 4.32, 12.69], [7.82, 0.94, 14.0], [2.2, 3.51, 14.08], [8.3, 5.11, 14.09], [1.0, 0.86, 14.16], [7.43, 7.27, 14.24], [4.38, 2.96, 14.24], [9.63, 7.7, 14.32], [5.11, 7.37, 14.4], [5.63, 1.09, 14.41], [1.33, 5.53, 14.48], [5.38, 4.23, 15.79], [1.33, 2.3, 15.87], [8.16, 2.11, 15.88], [2.58, 6.61, 16.02], [4.58, 0.0, 16.11], [7.63, 4.32, 16.11], [3.53, 2.02, 16.2], [7.1, 6.52, 16.34], [4.77, 6.33, 16.35], [9.88, 4.4, 16.43], [4.77, 3.1, 17.74], [9.63, 7.54, 17.81], [1.0, 1.26, 17.82], [5.63, 0.93, 17.9], [7.82, 1.36, 17.98], [1.72, 5.67, 17.98], [5.11, 7.77, 18.05], [6.95, 3.52, 18.13], [3.9, 5.12, 18.14], [7.43, 7.69, 18.22], [0.87, 4.3, 19.53], [4.37, 0.13, 19.59], [3.79, 2.4, 19.62], [6.83, 6.15, 19.76], [1.55, 2.14, 19.86], [4.58, 6.49, 19.84], [2.33, 6.8, 19.92], [8.45, 1.93, 20.07], [7.86, 4.2, 20.06], [5.25, 17.25, 20.16], [1.78, 5.29, 21.49], [5.2, 7.82, 21.6], [5.31, 0.83, 21.52], [4.07, 5.18, 21.62], [4.44, 3.01, 21.67], [7.41, 7.26, 21.76], [6.66, 3.39, 21.82], [2.11, 3.05, 21.92], [8.72, 5.39, 21.88], [7.47, 1.25, 21.93], [8.41, 8.66, 23.11], [4.38, 6.66, 23.35], [2.1, 6.54, 23.22], [8.76, 2.28, 23.52], [7.71, 4.4, 23.51], [7.65, 17.22, 23.42], [6.5, 6.13, 23.48], [4.18, 2.25, 23.78], [1.89, 2.0, 23.8], [6.88, 0.13, 23.86], [7.83, 13.75, 6.69], [11.52, 16.62, 6.65], [2.09, 9.45, 6.64], [10.02, 13.76, 6.73], [10.47, 11.55, 6.89], [4.35, 15.88, 6.9], [3.43, 11.9, 7.04], [8.14, 11.7, 6.98], [5.67, 14.14, 6.85], [4.25, 9.81, 7.07], [5.34, 17.17, 8.27], [10.49, 15.22, 8.27], [8.14, 15.02, 8.4], [5.61, 10.9, 8.56], [4.61, 12.91, 8.52], [10.65, 8.61, 8.59], [3.54, 14.95, 8.68], [10.12, 10.8, 8.91], [7.79, 10.64, 8.88], [3.73, 8.72, 8.92], [4.77, 16.02, 10.29], [3.54, 11.87, 10.34], [10.17, 14.23, 10.32], [5.63, 13.88, 10.42], [7.83, 14.3, 10.52], [4.76, 9.99, 10.5], [8.15, 12.1, 10.59], [6.94, 16.46, 10.66], [6.95, 9.42, 10.68], [10.49, 12.02, 10.74], [10.01, 17.25, 12.05], [4.38, 13.08, 12.13], [3.78, 15.34, 12.14], [9.88, 10.47, 12.28], [10.68, 15.1, 12.37], [7.63, 10.79, 12.37], [5.38, 11.11, 12.46], [8.43, 14.87, 12.6], [7.82, 17.12, 12.61], [11.35, 12.95, 12.69], [4.77, 9.57, 14.0], [8.3, 12.14, 14.08], [5.25, 13.74, 14.09], [7.1, 9.49, 14.16], [4.38, 15.9, 14.24], [10.48, 11.59, 14.24], [6.58, 16.33, 14.32], [11.21, 16.0, 14.4], [2.58, 9.72, 14.41], [7.43, 14.16, 14.48], [2.32, 12.86, 15.79], [7.43, 10.93, 15.87], [5.11, 10.74, 15.88], [8.68, 15.24, 16.02], [10.68, 8.63, 16.11], [4.58, 12.95, 16.11], [9.63, 10.65, 16.2], [4.05, 15.15, 16.34], [10.88, 14.96, 16.35], [6.83, 13.03, 16.43], [10.88, 11.73, 17.74], [6.58, 16.17, 17.81], [7.1, 9.89, 17.82], [2.58, 9.56, 17.9], [4.77, 9.99, 17.98], [7.82, 14.3, 17.98], [11.21, 16.4, 18.05], [3.9, 12.15, 18.13], [10.01, 13.75, 18.14], [4.38, 16.32, 18.22], [6.93, 12.94, 19.51], [10.46, 8.78, 19.61], [9.88, 11.03, 19.62], [3.78, 14.8, 19.79], [7.62, 10.78, 19.84], [10.68, 15.09, 19.83], [8.43, 15.43, 19.91], [5.36, 10.54, 20.08], [4.76, 12.8, 20.08], [8.28, 8.63, 20.14], [7.82, 13.89, 21.46], [11.32, 16.44, 21.57], [2.14, 9.44, 21.61], [10.13, 13.78, 21.59], [10.44, 11.58, 21.76], [4.37, 15.88, 21.81], [3.5, 12.01, 21.81], [8.15, 11.69, 21.85], [5.61, 14.0, 21.91], [4.36, 9.86, 21.99], [2.4, 0.09, 23.11], [10.45, 15.24, 23.25], [8.21, 15.19, 23.16], [5.64, 10.98, 23.35], [4.55, 12.92, 23.5], [10.62, 8.6, 23.54], [3.39, 14.75, 23.52], [10.03, 10.88, 23.88], [7.75, 10.57, 23.68], [3.73, 8.74, 23.9], [8.82, -0.01, 47.11], [2.4, 0.95, 46.82], [8.83, -0.01, 44.4], [2.36, 0.93, 44.11], [4.62, 16.29, 41.18], [0.55, 1.9, 40.88], [4.62, 16.29, 38.45], [0.55, 1.9, 38.16], [8.85, -0.01, 35.27], [2.42, 0.94, 34.97], [8.86, -0.01, 32.54], [2.41, 0.94, 32.25], [4.99, 15.98, 29.4], [4.43, 0.08, 29.15], [5.01, 16.08, 26.7], [8.43, 0.75, 25.13], [1.37, 3.83, 47.11], [4.09, 4.79, 46.82], [1.38, 3.83, 44.4], [4.06, 4.77, 44.11], [3.26, 2.86, 41.18], [2.25, 5.74, 40.88], [3.26, 2.86, 38.45], [2.24, 5.74, 38.16], [1.39, 3.82, 35.27], [4.11, 4.78, 34.97], [1.4, 3.82, 32.54], [4.11, 4.78, 32.25], [3.43, 2.72, 29.41], [5.88, 3.96, 29.06], [2.88, 2.83, 26.6], [2.1, 5.61, 26.33], [5.09, 1.91, 47.11], [7.82, 2.87, 46.82], [5.11, 1.91, 44.4], [7.79, 2.85, 44.11], [6.99, 0.94, 41.18], [5.98, 3.82, 40.88], [6.99, 0.94, 38.45], [5.97, 3.82, 38.16], [5.12, 1.9, 35.27], [7.84, 2.86, 34.97], [5.13, 1.9, 32.54], [7.84, 2.86, 32.25], [7.45, 0.76, 29.63], [0.6, 1.86, 28.91], [6.73, 1.63, 26.87], [5.12, 3.34, 25.37], [3.06, 7.66, 47.11], [5.79, 8.62, 46.82], [3.07, 7.66, 44.4], [5.75, 8.61, 44.11], [4.95, 6.7, 41.18], [3.94, 9.58, 40.88], [4.96, 6.7, 38.45], [3.94, 9.57, 38.16], [3.09, 7.66, 35.27], [5.81, 8.62, 34.97], [3.09, 7.66, 32.54], [5.8, 8.61, 32.25], [5.1, 6.52, 29.26], [7.8, 7.59, 28.92], [4.97, 6.75, 26.42], [4.18, 9.4, 25.93], [6.79, 5.74, 47.11], [9.52, 6.7, 46.82], [6.8, 5.74, 44.4], [9.48, 6.69, 44.11], [8.68, 4.78, 41.18], [7.67, 7.66, 40.88], [8.69, 4.78, 38.45], [7.67, 7.66, 38.16], [6.82, 5.74, 35.27], [9.54, 6.7, 34.97], [6.82, 5.74, 32.54], [9.53, 6.7, 32.25], [8.7, 4.39, 29.16], [2.24, 5.74, 29.03], [8.6, 4.77, 26.33], [7.66, 7.42, 26.17], [4.76, 11.5, 47.11], [7.48, 12.46, 46.82], [4.77, 11.5, 44.4], [7.45, 12.44, 44.11], [6.65, 10.53, 41.18], [5.64, 13.41, 40.88], [6.65, 10.53, 38.45], [5.63, 13.41, 38.16], [4.78, 11.49, 35.27], [7.5, 12.45, 34.97], [4.79, 11.49, 32.54], [7.5, 12.45, 32.25], [6.98, 10.23, 29.22], [9.65, 11.47, 29.17], [6.95, 10.58, 26.49], [6.19, 13.44, 26.3], [8.48, 9.58, 47.11], [2.06, 10.54, 46.82], [8.5, 9.58, 44.4], [2.03, 10.52, 44.11], [10.38, 8.62, 41.18], [9.37, 11.49, 40.88], [10.38, 8.62, 38.45], [9.36, 11.49, 38.16], [8.51, 9.57, 35.27], [2.08, 10.53, 34.97], [8.52, 9.57, 32.54], [2.07, 10.53, 32.25], [1.5, 8.43, 29.31], [4.11, 9.6, 29.14], [10.56, 8.69, 26.5], [9.85, 11.39, 26.17], [6.45, 15.33, 47.11], [9.18, 16.29, 46.82], [6.46, 15.33, 44.4], [9.14, 16.28, 44.11], [8.34, 14.37, 41.18], [4.28, -0.01, 40.88], [8.35, 14.37, 38.45], [4.28, -0.02, 38.16], [6.48, 15.33, 35.27], [9.2, 16.29, 34.97], [6.48, 15.33, 32.54], [9.19, 16.29, 32.25], [8.75, 14.04, 29.44], [11.27, 15.41, 29.04], [8.71, 14.46, 26.68], [7.71, 17.01, 26.59], [10.18, 13.42, 47.11], [3.75, 14.37, 46.82], [10.19, 13.42, 44.4], [3.72, 14.36, 44.11], [2.92, 12.45, 41.18], [11.06, 15.33, 40.88], [2.93, 12.45, 38.45], [11.06, 15.33, 38.16], [10.21, 13.41, 35.27], [3.77, 14.37, 34.97], [10.21, 13.41, 32.54], [3.77, 14.37, 32.25], [3.28, 12.12, 29.31], [5.95, 13.32, 28.96], [3.3, 12.53, 26.33], [11.69, 15.12, 26.4]], "largest_force_eV_per_A": 0.02}, "notes_on_the_results": {"warnings": ["The joined cell has rearranged, moving an atom of Sn in SnSe by 2.1 Å, and another search could end elsewhere.", "The crystals have begun to react or mix, and the values include that. These atoms have lost at least half of their shortest bonds to their own crystal, and are bonded to the other: 2 Sn of SnSe (from Se to O)."]}, "run_times": ["structure search with the learned potential PET-MAD and D3 (344 atoms): 899 s on 16 vCPUs (AMD EPYC).", "r²SCAN+rVV10 potentials and edges of a bulk crystal in our DFT code, 2 runs (4 to 40 atoms): 6 to 9 s each on 16 vCPUs (AMD EPYC).", "HSE06 band edges of a bulk crystal in our DFT code (40 atoms): 116 s on 60 vCPUs (AMD EPYC).", "HSE06 band edges of a bulk crystal in our DFT code (4 atoms): 9 s on 16 vCPUs (AMD EPYC).", "r²SCAN+rVV10 relaxation of a slab in our DFT code, 2 runs (344 atoms): 1,317 to 3,140 s each on 60 vCPUs (Intel Xeon).", "r²SCAN+rVV10 single point of a slab in our DFT code, 2 runs (344 atoms): 1,134 to 1,693 s each on 60 vCPUs (Intel Xeon).", "r²SCAN+rVV10 relaxation of a slab in our DFT code, 3 runs (144 to 200 atoms): 300 to 386 s each on 16 vCPUs (Intel Xeon).", "r²SCAN+rVV10 single point of a slab in our DFT code, 3 runs (144 to 200 atoms): 289 to 406 s each on 16 vCPUs (Intel Xeon)."]}